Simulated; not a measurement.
{"series": "Adsorption of H2O on hydroxylated Al₂O₃, beyond DFT", "what_changes": "its form and face", "about": "These values are gathered from the members' own records, and the series may have further members that aren't given here. A pair of members is compared in the methods that have both. The methods disagree on it if two put it in opposite orders, each by more than any stated margin, and it's otherwise too close to tell if one is within that margin. Signs are counted likewise. A percentage is null where the mean size is within the margin. Agreement between methods doesn't show that they're right.", "quantities": [{"quantity": "adsorption energy, in eV", "methods_and_checks": ["Plane-wave PAW DFT, with one adsorbate in a periodic slab's cell. A learned potential proposed the poses, r²SCAN+rVV10 relaxed the best, and the other functionals took its lowest structure, which they relaxed again on metals and left as it was elsewhere, so another form may be lower in them. Each value is for the lowest structure found in which the adsorbate stays whole, counted from the clean slab and the free adsorbate, and is negative for binding. A member that reacted in every start, or in effect in its lowest structure, is missing. Reactions weren't searched for and no barrier was calculated, so a member with no remark on a lower product may be only metastable too. Members can also differ in their cell, as each one's coverage shows, and unlike surfaces in their slab's thickness and in how fully they're ended. The methods beyond DFT are single points on r²SCAN+rVV10's structures. The RPA takes the whole slab and PBEsol's orbitals, and rSE adds renormalised single excitations. A CCSD(T)-corrected value is RPA+rSE's on the slab, or failing that r²SCAN+rVV10's, plus CCSD(T)'s difference from it on a capped cluster."], "members": [{"member": "hydroxylated α-Al₂O₃(0001), with 15.3 bridging OH per nm²", "note": "0.7 per nm²; hydrogen-bonded; in r²SCAN+rVV10 its class is unchecked against measurements; in RPA+rSE its class is unchecked against measurements", "RPA+rSE": -0.64, "RPA": -0.49, "r²SCAN+rVV10": -0.7, "rev-vdW-DF2": -0.66, "RPBE-D3": -0.6, "HSE06-D3": -0.68, "ωB97M-V": -0.62}, {"member": "amorphous Al₂O₃ with 7.2 OH per nm²", "note": "0.9 per nm²; O bonded to the surface's Al at 2.18 Å, hydrogen-bonded, reaching below the outermost atoms; counted from a metastable form of the clean slab; in r²SCAN+rVV10 its class is unchecked against measurements; in RPA+rSE its class is unchecked against measurements", "RPA+rSE": -0.92, "RPA": -0.69, "r²SCAN+rVV10": -0.96, "rev-vdW-DF2": -0.81, "RPBE-D3": -0.72, "HSE06-D3": -0.82, "ωB97M-V": -0.94}], "agreement": {"margin": 0.05, "all methods": {"on_each_member's_sign": {"agree": 2, "disagree": 0}, "on_each_pair's_order": {"agree": 1, "disagree": 0}}, "RPA against RPA+rSE": {"on_each_member's_sign": {"agree": 2, "disagree": 0}, "on_each_pair's_order": {"agree": 1, "disagree": 0}, "mean_difference": 0.19, "mean_absolute_difference_as_percent_of_the_mean_size": 24.4, "mean_absolute_difference_in_changes_between_members_as_percent_of_their_mean_size": 28.6}, "r²SCAN+rVV10 against RPA+rSE": {"on_each_member's_sign": {"agree": 2, "disagree": 0}, "on_each_pair's_order": {"agree": 1, "disagree": 0}, "mean_difference": -0.05, "mean_absolute_difference_as_percent_of_the_mean_size": 6.4, "mean_absolute_difference_in_changes_between_members_as_percent_of_their_mean_size": 7.1}, "rev-vdW-DF2 against RPA+rSE": {"on_each_member's_sign": {"agree": 2, "disagree": 0}, "on_each_pair's_order": {"agree": 1, "disagree": 0}, "mean_difference": 0.045, "mean_absolute_difference_as_percent_of_the_mean_size": 8.3, "mean_absolute_difference_in_changes_between_members_as_percent_of_their_mean_size": 46.4}, "RPBE-D3 against RPA+rSE": {"on_each_member's_sign": {"agree": 2, "disagree": 0}, "on_each_pair's_order": {"agree": 1, "disagree": 0}, "mean_difference": 0.12, "mean_absolute_difference_as_percent_of_the_mean_size": 15.4, "mean_absolute_difference_in_changes_between_members_as_percent_of_their_mean_size": 57.1}, "HSE06-D3 against RPA+rSE": {"on_each_member's_sign": {"agree": 2, "disagree": 0}, "on_each_pair's_order": {"agree": 1, "disagree": 0}, "mean_difference": 0.03, "mean_absolute_difference_as_percent_of_the_mean_size": 9.0, "mean_absolute_difference_in_changes_between_members_as_percent_of_their_mean_size": 50.0}, "ωB97M-V against RPA+rSE": {"on_each_member's_sign": {"agree": 2, "disagree": 0}, "on_each_pair's_order": {"agree": 1, "disagree": 0}, "mean_difference": 0.0, "mean_absolute_difference_as_percent_of_the_mean_size": 2.6, "mean_absolute_difference_in_changes_between_members_as_percent_of_their_mean_size": 14.3}}}]}